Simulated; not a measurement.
{"property": "energy of slip along a plane", "host": "AlSb", "host_structure": "zinc-blende", "slip": "slip by 1/6[1 1 -2] on (1 1 1), in the glide set", "condition": "2×10²⁰ free electrons per cm³", "series": ["The slip by 1/6[1 1 -2] on (1 1 1), in the glide set in zinc-blende AlSb, by free carriers"], "definition": "It's the generalised stacking-fault energy: the excess over the perfect crystal, for each unit of area, as the crystal above a plane slips on that below. Its highest value is the unstable fault energy, and isn't a dislocation's Peierls barrier. On the straight path the atoms and the cell relax only along the normal. No atom relaxes along the vector, and the plane keeps its smallest cell, so a lower route may exist. The carriers have a uniform background of opposite charge in place of dopants, in the neutral crystal's lattice. The smearing weakens their binding, and a deep level can draw only on the carriers of this short cell.", "method": "r²SCAN, with plane waves and PAW, in a leaning periodic cell of 12 atoms with no vacuum, and one slip plane in its 21 Å. The learned potential PET-MAD mapped 99 shifts, up to 0.9 Å to either side of the straight path, in the unstrained neutral crystal. It found no route over 4% lower, and r²SCAN's top fell by under 2% when it was shaken and freed sideways. The plane waves faded out smoothly about a cutoff of 300 eV, with Gaussian smearing of 0.1 eV, and energies are taken to zero width. It was relaxed on 9×9×1 k-points, and its energy is on 19×19×2. The DFT code's search for lower electronic states ran on each final structure, and included magnetic ones. HSE06, PBEsol and LDA repeated the highest points and the end as single points on r²SCAN's structures, at 300, 300 and 300 eV. The structures were scaled by 0.997 for PBEsol and 0.989 for LDA, which brings the pure host to that functional's own volume. HSE06 took the coarser mesh, and its energies add r²SCAN's change from that to the finer one. There is no spin–orbit coupling, and no vibration or temperature. Neighbours are listed out to 3.26 Å, or to 1.22 times the nearest one's distance if that is more.", "known_errors": "The energy of slip hasn't been checked against measurements. Cells half as long again moved six curves' tops by 0.3% on average. A search on a wider grid, with about four times the points, found no lower unbroken path for any of 20 curves drawn at random. The effect of strain or of carriers hasn't been checked against measurements.", "geometry_r2SCAN": {"vector_in_the_printed_cells_ang": [2.184, 1.261, 0.0], "its_length_ang": 2.522, "gap_between_the_atomic_planes_ang": 0.892}, "straight_path": {"highest_energy_mJ_per_m2": {"r2SCAN": 1123, "HSE06": 1136, "PBEsol": 1093, "LDA": 1123}, "agreement": "The methods agree on the sign. They span 43, or 4% of their mean size.", "its_share_of_the_vector": 0.5, "steepest_slope_r2SCAN_GPa": 14.71, "curve_r2SCAN": {"share_of_the_vector": [0.1, 0.2, 0.3, 0.4, 0.5, 0.6, 0.7, 0.8, 0.9, 1.0], "energy_mJ_per_m2": [181, 538, 858, 1057, 1123, 1061, 867, 554, 205, 27.6], "restoring_stress_GPa": [12.49, 14.44, 10.55, 5.25, 0.08, -5.07, -10.3, -14.13, -12.23, 0.0], "expansion_along_the_normal_ang": [0.04, 0.13, 0.21, 0.26, 0.28, 0.27, 0.22, 0.14, 0.06, 0.02], "shortest_distance_across_the_plane_ang": ["Sb–Al 2.58", "Sb–Al 2.54", "Sb–Al 2.53", "Sb–Al 2.52", "Sb–Al 2.52", "Sb–Al 2.52", "Sb–Al 2.53", "Sb–Al 2.54", "Sb–Al 2.59", "Sb–Al 2.68"]}, "at_the_highest_point_r2SCAN": {"on_the_coarser_mesh_mJ_per_m2": 1122, "nearest_inequivalent_atoms": [{"element": "Sb", "height_ang": -4.15, "neighbours_ang": "1 Al at 2.670, 3 Al at 2.676", "bader_charge_e": -1.83}, {"element": "Al", "height_ang": -3.26, "neighbours_ang": "1 Sb at 2.633, 3 Sb at 2.676", "bader_charge_e": 1.86}, {"element": "Sb", "height_ang": -0.63, "neighbours_ang": "2 Al at 2.519, 1 Al at 2.633", "bader_charge_e": -1.83}, {"element": "Al", "height_ang": 0.63, "neighbours_ang": "2 Sb at 2.519, 1 Sb at 2.644", "bader_charge_e": 1.8}, {"element": "Sb", "height_ang": 3.27, "neighbours_ang": "1 Al at 2.644, 3 Al at 2.673", "bader_charge_e": -1.86}, {"element": "Al", "height_ang": 4.16, "neighbours_ang": "4 Sb at 2.672", "bader_charge_e": 1.83}], "cell_ang": [[4.368, 0.0, 0.0], [2.184, 3.783, 0.0], [1.092, 0.631, 21.686]], "atoms_ang": ["Al 2.184 1.261 0.345", "Sb 2.184 1.261 3.016", "Al 4.368 2.522 3.917", "Sb 4.368 2.522 6.587", "Al 6.553 3.783 7.481", "Sb 6.553 3.783 10.113", "Al 3.276 1.892 11.369", "Sb 3.276 1.892 14.013", "Al 5.461 3.153 14.898", "Sb 5.461 3.153 17.569", "Al 1.092 0.631 18.464", "Sb 1.092 0.631 21.134"]}}, "energy_at_the_straight_path's_end_mJ_per_m2": {"r2SCAN": 27.6, "HSE06": 25.2, "PBEsol": 20.6, "LDA": 22.0}, "perfect_crystal_r2SCAN": {"space_group": "F-43m (216)", "unstrained_cell_to_which_the_indices_refer": {"a_ang": 6.178, "b_ang": 6.178, "c_ang": 6.178, "alpha": 90.0, "beta": 90.0, "gamma": 90.0}, "bulk_modulus_at_fixed_shape_and_sites_GPa": 56, "unstrained_gap_eV": 1.5, "atoms": [{"element": "Al", "neighbours_ang": "4 Sb at 2.675", "bader_charge_e": 1.83}, {"element": "Sb", "neighbours_ang": "4 Al at 2.675", "bader_charge_e": -1.84}]}, "run_times": ["r²SCAN relaxation of the perfect crystal, in the DFT code (2 atoms): 8 s on 8 vCPUs (AMD EPYC).", "a search of paths of slip on the learned potential PET-MAD (8 atoms): 14 s on 16 vCPUs (AMD EPYC).", "r²SCAN single points of the perfect crystal, in the DFT code (12 atoms): 43 s on 8 vCPUs (Intel Xeon).", "r²SCAN relaxations and single points along a slip, in the DFT code, 2 runs (12 atoms): 151 to 708 s each on 16 vCPUs (AMD EPYC 9755, Intel Xeon).", "HSE06 single points on r²SCAN's structures, in the DFT code (12 atoms): 72 s on 16 vCPUs (AMD EPYC).", "PBEsol search for the perfect crystal's volume, in the DFT code (2 atoms): 4 s on 8 vCPUs (AMD EPYC).", "PBEsol single points on r²SCAN's structures, in the DFT code (12 atoms): 114 s on 16 vCPUs (Intel Xeon).", "LDA search for the perfect crystal's volume, in the DFT code (2 atoms): 4 s on 8 vCPUs (AMD EPYC).", "LDA single points on r²SCAN's structures, in the DFT code (12 atoms): 103 s on 16 vCPUs (Intel Xeon)."]}